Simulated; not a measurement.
{"subject": "Segregation of Ag to the Σ5 (210)[001] symmetric tilt boundary of Mo (bcc)", "series": ["Guests at the Σ5 (210)[001] symmetric tilt boundary of Mo (bcc), in which the guest changes", "Ag at the grain boundaries of Mo (bcc), in which the boundary changes", "Ag at the Σ5 (210)[001] symmetric tilt boundary of bcc metals, in which the host changes"], "method": "Plane-wave PAW r²SCAN in our DFT code, at a cutoff of 450 eV, with no spin–orbit coupling, zero-point energy or entropy. The periodic cell has 146 sites and one guest for every 0.89 nm² of the boundary, 7.0 Å from its images. Its size is fixed, and its second boundary, whose atoms are held, is 13.1 Å away. The learned potential PET-MAD proposed forms at the boundary from 38 starts. r²SCAN relaxed 7 of those forms, mostly the likeliest to be lowest. The perfect crystal, in a cell of 128 sites, was searched likewise. The starts had the guest both on sites and in holes, and an atom that it replaces goes to the perfect crystal. A guest beside a vacancy wasn't tried, and a large one may lie lower there. Relaxations ran to 0.015 eV/Å, looser than the program's default, on 4 k-points with a Gaussian smearing of 0.25 eV. Each energy is a single point on 24 k-points, at a smearing of 0.15 eV, with a search for lower electronic states, extrapolated to no smearing. In those the program solves a few k-points and interpolates to the rest, which isn't its default, and the search's trials take a coarser mesh. The other cells' meshes are about as dense. The other methods are such single points on r²SCAN's lowest structures, scaled to their own volume of Mo: PBEsol (330 eV, lengths × 0.9932) and RPBE (330 eV, lengths × 1.008). Neighbours are an element's atoms up to 1.25 times as far as its nearest. A segregation energy is a form's energy less that of the guest's lowest form in the perfect crystal, so a negative one means that the boundary binds it. Whether the guest would dissolve or precipitate isn't tested.", "known_errors": "In our tests on 14 cases in metals, twice the area moved the lowest segregation energy by 0.04 eV on average (6% of the mean size, and at most 0.20 eV), and the change in the work of separation by 0.05 eV on average (5% of the mean size, and at most 0.39 eV). Harder searches on other potentials found a form over 0.05 eV lower, in the bulk or at the boundary, in none of 40 random cases, and on the faces in 1 of 40.", "lab_check": "This sort missed its lab check, of segregation energies in metals. Differences between guests' enthalpies in one metal were off by 0.43 eV, or 139% of their measured size. The median of three of our higher-energy boundaries stood for a polycrystal. Ours is the lowest site's energy at 0 K, while a measurement is made hot, and averages over many sites.", "clean_boundary": {"method": "r²SCAN", "crystal": "bcc", "sigma": 5, "disorientation_deg": 36.87, "energy_J_m2": 2.16, "excess_volume_A": 0.24, "work_of_separation_J_m2": 4.6, "roomiest_hole_radius_A": 2.07, "roomiest_hole_radius_in_the_bulk_A": 1.76, "repeat_in_coincidence_cells": 4, "found_by": "A search of 8,089 trials on interatomic potentials, ranked by the learned PET-MAD, varied the grains' slide, the boundary's number of atoms and its repeat, at the crystal's composition. r²SCAN relaxed the lowest candidates, and this is the lowest of those that ended soundly, or the simplest that ties with it. Another form lies within 3% of its energy."}, "in_the_perfect_crystal": [{"form": "in place of Mo", "r²SCAN": {"site_without_the_guest": {"neighbours": "14 Mo at a mean 2.91 Å", "Voronoi_volume_A3": 15.6}, "guest_to_neighbours_A": {"Mo": [2.79, 2.79, 2.79, 2.79, 2.79, 2.79, 2.79, 2.79, 3.11, 3.11, 3.12, 3.12, 3.12, 3.12]}, "guest_Voronoi_volume_A3": 16.3, "largest_move_of_the_host_A": 0.06, "guest_Bader_charge_e": -0.61}}], "at_the_boundary": [{"form": "in place of Mo, 1.4 Å from the plane (the roomiest site)", "such_places_per_nm2": 2.25, "r²SCAN": {"site_without_the_guest": {"neighbours": "15 Mo at a mean 3.06 Å", "Voronoi_volume_A3": 18.1}, "guest_off_that_site_A": 0.36, "guest_to_neighbours_A": {"Mo": [2.87, 2.88, 2.91, 2.93, 2.95, 3.0, 3.07, 3.08, 3.08, 3.1, 3.12, 3.15, 3.17, 3.56, 3.57]}, "guest_Voronoi_volume_A3": 18.9, "largest_move_of_the_host_A": 0.17, "guest_Bader_charge_e": -0.51, "segregation_energy_eV": -1.2}}, {"form": "in place of Mo, 1.4 Å from the plane", "such_places_per_nm2": 2.25, "r²SCAN": {"site_without_the_guest": {"neighbours": "14 Mo at a mean 3.03 Å", "Voronoi_volume_A3": 17.8}, "guest_off_that_site_A": 0.39, "guest_to_neighbours_A": {"Mo": [2.87, 2.88, 2.92, 2.92, 2.96, 2.99, 3.07, 3.08, 3.09, 3.11, 3.11, 3.15, 3.16, 3.56, 3.58]}, "guest_Voronoi_volume_A3": 18.9, "largest_move_of_the_host_A": 0.53, "guest_Bader_charge_e": -0.51, "segregation_energy_eV": -1.16}}, {"form": "in place of Mo, 1.5 Å from the plane", "such_places_per_nm2": 2.25, "r²SCAN": {"site_without_the_guest": {"neighbours": "14 Mo at a mean 3.02 Å", "Voronoi_volume_A3": 17.6}, "guest_off_that_site_A": 0.43, "guest_to_neighbours_A": {"Mo": [2.87, 2.87, 2.91, 2.93, 2.94, 3.01, 3.07, 3.08, 3.09, 3.1, 3.12, 3.14, 3.18, 3.55]}, "guest_Voronoi_volume_A3": 18.9, "largest_move_of_the_host_A": 0.84, "guest_Bader_charge_e": -0.51, "segregation_energy_eV": -1.12}}, {"form": "in place of Mo, on the plane", "such_places_per_nm2": 2.25, "r²SCAN": {"site_without_the_guest": {"neighbours": "9 Mo at a mean 2.75 Å", "Voronoi_volume_A3": 16.4}, "guest_off_that_site_A": 0.33, "guest_to_neighbours_A": {"Mo": [2.59, 2.64, 2.66, 2.7, 2.77, 2.81, 2.84, 2.86, 3.02, 3.24]}, "guest_Voronoi_volume_A3": 16.7, "largest_move_of_the_host_A": 0.33, "guest_Bader_charge_e": -0.67, "segregation_energy_eV": -0.64}}, {"form": "in place of Mo, 0.3 Å from the plane", "such_places_per_nm2": 2.25, "r²SCAN": {"site_without_the_guest": {"neighbours": "9 Mo at a mean 2.73 Å", "Voronoi_volume_A3": 15.8}, "guest_to_neighbours_A": {"Mo": [2.59, 2.64, 2.66, 2.7, 2.77, 2.81, 2.84, 2.87, 3.01]}, "guest_Voronoi_volume_A3": 16.7, "largest_move_of_the_host_A": 0.16, "guest_Bader_charge_e": -0.67, "segregation_energy_eV": -0.62}}, {"form": "in place of Mo, 0.3 Å from the plane", "such_places_per_nm2": 1.13, "r²SCAN": {"site_without_the_guest": {"neighbours": "8 Mo at a mean 2.70 Å", "Voronoi_volume_A3": 16.4}, "guest_off_that_site_A": 0.66, "guest_to_neighbours_A": {"Mo": [2.58, 2.64, 2.64, 2.7, 2.77, 2.82, 2.84, 2.84, 3.05]}, "guest_Voronoi_volume_A3": 16.7, "largest_move_of_the_host_A": 0.63, "guest_Bader_charge_e": -0.67, "segregation_energy_eV": -0.62}}, {"form": "in place of Mo, 2.5 Å from the plane (the tightest site)", "such_places_per_nm2": 2.25, "r²SCAN": {"site_without_the_guest": {"neighbours": "13 Mo at a mean 2.85 Å", "Voronoi_volume_A3": 15.2}, "guest_to_neighbours_A": {"Mo": [2.67, 2.68, 2.7, 2.71, 2.8, 2.8, 2.87, 2.87, 2.93, 3.05, 3.09, 3.1, 3.23]}, "guest_Voronoi_volume_A3": 16.0, "largest_move_of_the_host_A": 0.17, "guest_Bader_charge_e": -0.68, "segregation_energy_eV": -0.52}}], "lowest_form": {"segregation_energy_eV": {"r²SCAN": -1.2, "PBEsol": -1.08, "RPBE": -1.14}, "agreement": "The methods agree on the sign. In r²SCAN, PBEsol and RPBE the boundary binds the guest. They span 0.12 eV, or 10% of the largest.", "second_code": "On the same structures and the relaxations' k-points, VASP's r²SCAN differs from our DFT code's by -0.002 eV, or 0.2% of the value."}, "cohesion": {"method": "The cell is parted at the weakest cut that was found for the clean boundary (others may be as weak) by 13 Å of vacuum, with a dipole correction, and relaxed. The change in the work of separation is the guest's energy on the faces less that in its lowest form at the boundary (Rice and Wang's measure), so a positive one strengthens it and a negative one embrittles it. This is ideal brittle parting, with no plasticity, and it matters only as far as the guest gathers there. r²SCAN relaxed 5 of the potential's forms on the faces. Some places that would also draw an added Mo atom out of the perfect crystal aren't counted for an added guest.", "lab_check": "This sort passed its lab check, of the sign of a guest's effect on cohesion in metals. Most of those measurements are loose, and the size of the change is unchecked.", "with_the_guest_in_its_lowest_form_on_or_just_under_either_face": {"form": "in place of Mo, 0.4 Å beyond the outermost plane of a face", "r²SCAN": {"site_without_the_guest": {"neighbours": "7 Mo at a mean 2.77 Å"}, "guest_off_that_site_A": 0.53, "guest_to_neighbours_A": {"Mo": [2.83, 2.84, 2.95, 2.95, 3.13, 3.13, 3.13, 3.4]}, "largest_move_of_the_host_A": 0.06, "guest_Bader_charge_e": -0.39, "change_in_work_function_eV": 0.06, "segregation_energy_eV": -2.71}, "change_in_work_of_separation_eV_per_guest": {"r²SCAN": -1.51, "PBEsol": -1.54, "RPBE": -1.6}, "at_this_coverage": {"r²SCAN": {"J_m2": -0.27, "percent_of_the_clean_work": -5.9}}, "agreement": "The methods agree on the sign. In r²SCAN, PBEsol and RPBE it lowers the work of separation of the boundary. They span 0.09 eV, or 6% of the largest."}, "with_the_guest_left_where_that_cut_finds_it": {"form": "in place of Mo, 0.9 Å beneath the outermost plane of a face, though open to the vacuum", "r²SCAN": {"site_without_the_guest": {"neighbours": "10 Mo at a mean 2.86 Å"}, "guest_off_that_site_A": 0.37, "guest_to_neighbours_A": {"Mo": [2.83, 2.83, 2.88, 2.88, 2.97, 2.97, 3.13, 3.14, 3.32, 3.35]}, "largest_move_of_the_host_A": 0.15, "guest_Bader_charge_e": -0.48, "change_in_work_function_eV": -0.05, "segregation_energy_eV": -1.59}, "change_in_work_of_separation_eV_per_guest": {"r²SCAN": -0.39, "PBEsol": -0.41, "RPBE": -0.48}, "at_this_coverage": {"r²SCAN": {"J_m2": -0.07, "percent_of_the_clean_work": -1.5}}, "agreement": "The methods agree on the sign. In r²SCAN, PBEsol and RPBE it lowers the work of this parting, which isn't the easiest. They span 0.09 eV, or 19% of the largest."}}, "structure": {"about": "The lowest form at the boundary, relaxed in r²SCAN, in Å, from the guest outwards. The boundary is normal to z.", "cell": [[12.603, 0.0, 0.0], [0.0, 7.045, 0.0], [0.0, 0.0, 26.192]], "atoms": "Ag 0.00 0.00 0.00; Mo 1.63 2.37 0.02; Mo -1.62 2.38 0.03; Mo -1.66 -2.00 -1.31; Mo 1.68 -2.00 -1.33; Mo 1.27 -2.36 1.24; Mo -1.34 -2.36 1.28; Mo 1.61 0.09 2.61; Mo -0.01 2.25 2.11; Mo -1.63 0.10 2.62; Mo -3.07 0.08 -0.41; Mo 3.09 0.09 -0.42; Mo -1.57 0.81 -2.60; Mo 1.59 0.81 -2.62; Mo 0.01 2.96 -1.98; Mo 0.01 -1.26 -3.35; Mo -0.01 -1.95 3.53; Mo 3.11 2.27 2.09; Mo -3.12 2.27 2.09; Mo 3.76 -2.32 0.98; Mo -3.82 -2.30 1.01; Mo -3.17 2.94 -2.01; Mo 3.19 2.94 -2.02; Mo -3.14 -1.27 -3.39; Mo 3.16 -1.27 -3.40; Mo -0.02 0.82 4.81; Mo 0.01 1.54 -4.77; Mo 3.10 -1.99 3.46; Mo -3.13 -1.98 3.48; Mo 4.75 2.26 0.00; Mo -4.75 2.27 0.00; Mo 1.54 2.94 4.13; Mo -1.57 2.94 4.14; Mo -4.73 -1.96 -1.41; Mo 4.75 -1.96 -1.42; Mo 4.76 0.03 2.46; Mo -4.78 0.04 2.48; Mo -4.72 0.81 -2.68; Mo 4.74 0.81 -2.69; Mo -1.56 -3.41 -4.08; Mo 1.59 -3.41 -4.09; Mo -1.56 -0.58 -5.47; Mo 1.59 -0.58 -5.48; Mo 3.14 0.81 4.76; Mo -3.16 0.81 4.77; Mo 1.56 -1.28 5.52; Mo -1.59 -1.28 5.53; Mo -3.14 1.53 -4.78; Mo 3.16 1.53 -4.79; Mo -6.29 0.13 -0.46; Mo 0.02 -2.68 -6.18; Mo 6.28 -2.36 0.74; Mo 4.70 2.94 4.08; Mo -4.73 2.94 4.09; Mo 6.30 2.31 2.06; Mo -0.02 -3.41 6.25; Mo -4.72 -3.41 -4.13; Mo 4.74 -3.41 -4.14; Mo 1.56 1.52 6.91; Mo -6.30 2.94 -2.05; Mo -1.59 1.53 6.91; Mo -6.29 -1.27 -3.42; Mo -4.71 -0.58 -5.52; Mo 4.74 -0.58 -5.54; Mo 4.72 -1.28 5.46; Mo -4.74 -1.27 5.47; Mo -1.56 2.26 -6.85; Mo 6.29 -2.01 3.31; Mo 1.59 2.25 -6.87; Mo -3.14 -2.68 -6.21; Mo 3.16 -2.69 -6.22; Mo 0.02 0.12 -7.58; Mo -0.02 -0.58 7.65; Mo 3.14 -3.41 6.20; Mo -3.17 -3.41 6.22; Mo 6.29 0.79 4.71; Mo -6.29 1.53 -4.83; Mo -3.14 0.12 -7.60; Mo 3.14 -0.58 7.59; Mo 3.17 0.11 -7.62; Mo -3.17 -0.58 7.61; Mo 4.71 1.53 6.87; Mo -4.74 1.53 6.88; Mo -4.72 2.25 -6.92; Mo -1.56 -1.97 -8.30; Mo 4.74 2.25 -6.94; Mo 1.59 -1.97 -8.32; Mo 1.56 -2.69 8.33; Mo -1.59 -2.69 8.34; Mo -6.29 -2.69 -6.24; Mo -0.02 2.25 9.04; Mo 0.00 2.95 -8.95; Mo 6.29 -3.41 6.16; Mo -1.56 0.81 -9.56; Mo 1.57 0.81 -9.59; Mo 3.13 2.25 8.98; Mo -4.71 -1.96 -8.35; Mo -3.17 2.25 9.01; Mo 4.74 -1.96 -8.38; Mo 6.29 -0.58 7.56; Mo 1.55 0.11 9.73; Mo -1.59 0.11 9.75; Mo -6.29 0.11 -7.64; Mo 4.71 -2.68 8.29; Mo -4.74 -2.68 8.30; Mo -3.11 2.95 -8.98; Mo 3.15 2.95 -9.00; Mo 0.03 -1.28 -10.54; Mo -0.02 -1.96 10.49; Mo 4.71 0.11 9.68; Mo -4.66 0.83 -9.68; Mo -4.74 0.12 9.70; Mo 4.73 0.84 -9.77; Mo 3.13 -1.97 10.43; Mo -3.17 -1.96 10.45; Mo -3.16 -1.25 -10.57; Mo 3.20 -1.23 -10.61; Mo 6.28 2.25 8.95; Mo -6.28 2.94 -9.02; Mo 1.57 2.95 11.11; Mo -1.60 2.94 11.12; Mo -1.56 -3.40 -11.00; Mo 1.55 -3.45 -11.01; Mo -0.13 1.19 -11.75; Mo -0.01 0.84 11.87; Mo 3.15 0.81 11.70; Mo -3.22 0.83 11.78; Mo -2.69 1.18 -11.91; Mo 6.29 -1.97 10.40; Mo 2.36 1.10 -12.04; Mo 4.72 2.95 11.06; Mo -4.76 2.95 11.08; Mo 6.29 -1.19 -10.64; Mo -4.69 -3.44 -11.01; Mo 4.72 -3.48 -11.03; Mo 1.52 -1.23 12.71; Mo -1.57 -1.19 12.74; Mo 6.28 0.80 11.66; Mo -5.19 1.18 -12.18; Mo 4.85 1.19 -12.33; Mo 0.00 -3.48 -13.06; Mo 4.69 -1.28 12.64; Mo -4.72 -1.25 12.67; Mo -3.19 -3.44 -13.08; Mo 3.17 -3.45 -13.08; Mo 6.28 -3.40 -13.09"}, "run_times": ["relaxations with the learned potential PET-MAD, which propose the guest's sites, 3 runs (128 to 146 atoms): 97 to 139 s each on 16 vCPUs (AMD EPYC, Intel Xeon).", "r²SCAN relaxation in our DFT code, 16 runs (128 to 146 atoms): 177 to 2,007 s each on 8 vCPUs (AMD EPYC, Intel Xeon).", "r²SCAN single point, with a search for lower electronic states, in our DFT code, 8 runs (128 to 146 atoms): 340 to 1,477 s each on 16 vCPUs (AMD EPYC, Intel Xeon).", "r²SCAN single point, with a search for lower electronic states, in our DFT code, 2 runs (128 to 146 atoms): 37 to 43 s each on one H200.", "PBEsol stresses of the perfect crystal, for its lattice, in our DFT code (1 atoms): 5 s on 16 vCPUs (AMD EPYC).", "PBEsol single point, with a search for lower electronic states, in our DFT code (128 atoms): 274 s on 16 vCPUs (AMD EPYC).", "PBEsol single point, with a search for lower electronic states, in our DFT code, 3 runs (128 to 146 atoms): 21 to 42 s each on one H200.", "RPBE stresses of the perfect crystal, for its lattice, in our DFT code (1 atoms): 4 s on 16 vCPUs (AMD EPYC).", "RPBE single point, with a search for lower electronic states, in our DFT code (128 atoms): 205 s on 16 vCPUs (AMD EPYC).", "RPBE single point, with a search for lower electronic states, in our DFT code, 4 runs (128 to 146 atoms): 17 to 31 s each on one H100.", "PBEsol single point, with a search for lower electronic states, in our DFT code, 3 runs (146 atoms): 25 to 37 s each on one H100.", "RPBE single point, with a search for lower electronic states, in our DFT code, 2 runs (146 atoms): 21 to 38 s each on one H200.", "r²SCAN relaxation in our DFT code (146 atoms): 13 s on one H200.", "r²SCAN relaxation in our DFT code, 7 runs (146 to 147 atoms): 16 to 27 s each on one H100.", "r²SCAN single point, with a search for lower electronic states, in our DFT code, 3 runs (146 atoms): 74 to 83 s each on one H100."]}